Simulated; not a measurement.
{"formula": "Zr2V2Ru", "space_group": "I4/mmm", "property": "plasma frequency and Fermi velocity", "method": {"name": "r²SCAN", "program": "The DFT code and BoltzTraP2 26.3.1", "known_error": "In our tests on 28 metals, its plasma frequencies missed the measured ones by 13% in the median and were mostly too high, most of all in the magnets Fe and FeSn, at 1.7 and 2.6 times the measured."}, "notes": ["BoltzTraP2 interpolated the bands from 5168 irreducible k-points. The sums over the Fermi surface are at 300 K, without spin–orbit coupling, averaged over magnetic domains. The plasma frequency is Drude's, unscreened. All electrons are taken to have one mean free path λ, which isn't calculated. Correlations that make electrons heavier are left out.", "These are the figures of the magnetic order that is given, and can change much with that order.", "The remaining notes are on the crystal's structure and ground state.", "A non-collinear magnetic order, of which none was calculated, may be lower.", "r²SCAN can give a metal moments that are too large, or that the real one lacks, and can choose the wrong order.", "r²SCAN's large moments on V made several metals' volumes over 5% too large in our tests."], "caution": "The crystal's structure or ground state is in some doubt; see the notes after the results.", "structure": {"cell": {"a": 3.253, "c": 16.305}, "sites": [["Zr", "4e", 0, 0, 0.4003], ["V", "4e", 0, 0, 0.2099], ["Ru", "2a", 0, 0, 0]], "relaxed_in": "r²SCAN", "starting_structure": "a guess, made by putting other elements into a known structure and scaling its cell"}, "values": {"plasma_frequency_eV": 1.88, "rms_fermi_velocity_1e5_m_per_s": 1.94, "resistivity_times_mean_free_path_1e-16_ohm_m2": 30.5, "lowest_plasma_frequency_eV": 1.82, "highest_plasma_frequency_eV": 1.9, "resistivity_times_mean_free_path_along_best_axis_1e-16_ohm_m2": 29.3, "resistivity_times_mean_free_path_along_worst_axis_1e-16_ohm_m2": 33.1}, "ground_state": {"method": "r²SCAN", "program": "dft", "energy_above_hull_meV_per_atom": 66, "magnetic_order": "antiferromagnetic"}, "notes_on_the_results": {"notes": ["The plasma frequency is 1.90 eV in the ab plane and 1.82 along c, with a root mean square of 1.88. On their own k-mesh, these sums have 0.62 states per eV and atom at the Fermi level.", "The resistivity times λ is 29.3 × 10⁻¹⁶ Ω m² in the ab plane and 33.1 along c, with a harmonic mean of 30.5.", "The remaining notes are on the crystal's structure and ground state.", "In its magnetic order, a distortion strains the crystal by up to 0.4% and shifts atoms by up to 0.03 Å, which is averaged out in the structure that is given."]}, "run_times": {"this_property": ["r²SCAN single point with band energies, 30 runs (20 atoms, 288 k-points, spin-polarised): from 63 s (bands at 56 k-points) to 3.0 min (bands at 320 k-points) on 16 vCPUs (AMD EPYC), summing to 58 min.", "BoltzTraP2, band interpolation and Boltzmann transport, 5 runs (20 atoms, 22 bands): from 4 s (56 irreducible k-points) to 24 s (1,938 irreducible k-points) on 4 vCPUs (AMD EPYC), summing to 45 s.", "BoltzTraP2, band interpolation and Boltzmann transport (20 atoms, 22 bands, 5,168 irreducible k-points): 2.0 min on 32 vCPUs (AMD EPYC).", "Together these used 17 vCPU-hours."]}}